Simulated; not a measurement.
{"series": "Competing phases: perovskite ATiO₃ with 1 Pb for A in 8 formula units, stress-free", "what_changes": "A", "about": "These values are gathered from the members' own records, and the series may have further members that aren't given here. A pair of members is compared in the methods that have both. The methods disagree on it if two put it in opposite orders, each by more than any stated margin, and it's otherwise too close to tell if one is within that margin. Signs are counted likewise. A percentage is null where the mean size is within the margin. Agreement between methods doesn't show that they're right.", "quantities": [{"quantity": "its energy over the compounds into which it could split, in meV per formula unit", "methods_and_checks": ["DFT in VASP at 0 K, in small ordered cells, from structures that the learned potential PET-MAD proposed. Each functional has its own relaxations, but for HSE06, which is on the r²SCAN+rVV10 structures. For such cells it has no check against measurements. A doped cell is one arrangement in one shape of cell, either of which can decide the sign of a change."], "members": [{"member": "Ba", "r²SCAN+rVV10": 9.3, "PBEsol": 7.1, "LDA": 5.3, "HSE06": 17.4}, {"member": "Ca", "r²SCAN+rVV10": 53.0, "PBEsol": 47.8, "LDA": 50.2, "HSE06": 54.2}, {"member": "Sr", "r²SCAN+rVV10": 9.4, "PBEsol": 7.2, "LDA": 7.1, "HSE06": 17.8}], "agreement": {"margin": 1.5, "all methods": {"on_each_member's_sign": {"agree": 3, "disagree": 0}, "on_each_pair's_order": {"agree": 2, "disagree": 0, "too_close_to_tell": 1}}, "PBEsol against r²SCAN+rVV10": {"on_each_member's_sign": {"agree": 3, "disagree": 0}, "on_each_pair's_order": {"agree": 2, "disagree": 0, "too_close_to_tell": 1}, "mean_difference": -3.2, "mean_absolute_difference_as_percent_of_the_mean_size": 13.4, "mean_absolute_difference_in_changes_between_members_as_percent_of_their_mean_size": 6.9}, "LDA against r²SCAN+rVV10": {"on_each_member's_sign": {"agree": 3, "disagree": 0}, "on_each_pair's_order": {"agree": 2, "disagree": 0, "too_close_to_tell": 1}, "mean_difference": -3.03, "mean_absolute_difference_as_percent_of_the_mean_size": 12.7, "mean_absolute_difference_in_changes_between_members_as_percent_of_their_mean_size": 3.9}, "HSE06 against r²SCAN+rVV10": {"on_each_member's_sign": {"agree": 3, "disagree": 0}, "on_each_pair's_order": {"agree": 2, "disagree": 0, "too_close_to_tell": 1}, "mean_difference": 5.9, "mean_absolute_difference_as_percent_of_the_mean_size": 24.7, "mean_absolute_difference_in_changes_between_members_as_percent_of_their_mean_size": 16.5}}}]}